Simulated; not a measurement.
{"material": "P6₃/mmc MoS₂(0001) on P4/nmm LaSF(001)", "family": "junctions of semiconductors and insulators", "design": {"substrate": "LaSF", "film": "MoS2", "fit": 1}, "method": "One abrupt interface between two stoichiometric slabs in vacuum, at 0 K, with the film strained to the substrate. Indices are on the axes of each space group's standard setting. Each crystal was relaxed beforehand in r²SCAN+rVV10 in VASP. The learned potential PET-MAD ranked its faces and endings, and with D3 chose the arrangement, and but for magnetic metals and some other magnets set the film's thinning and inner displacements and each slab's far face, which DFT holds as they are. r²SCAN+rVV10 in our DFT code (PAW, 480 eV, dipole correction) relaxed up to 6 Å on each side of the interface, and the same atoms of each slab alone, for up to three pairs of endings. The values are those of the pair with the highest work of separation less the cost of its two cuts, which is the potential's less what the bare slabs gain in DFT. Band edges are those of the unstrained bulk crystals in HSE06, plus any spin–orbit shift from r²SCAN in VASP, lined up by the atoms' potentials in each slab's middle, and followed to the interface along any field there.", "check_against_measurements": {"summary": "The valence offsets were compared with published measurements on 103 pairs, whatever face was measured, and the conduction offsets on 40, many of them derived from measured gaps. They were 0.91 and 0.93 eV off (root mean square). Half of the valence offsets were within 0.38 eV, but 19 missed by over 1 eV, and the worst by 3.9 eV. Sorted afterwards, those with a face that is said to be made neutral by a partly filled plane, or with a warning of a field, did no better than predicting no change, and those with a gap of over 6 eV were about 1.2 eV off. The work and the dipole are unchecked. About a fifth of the library was added after this comparison: most of its magnets, ordered alloys and semimetals, every crystal of over 24 atoms, and those with Pr, Nd or a noble gas.", "properties": {"valence offset": {"bar": "missed, with a mean error in a change of 0.92 eV, against a bar of 0.35 and 1.76 for predicting no change", "least_change_taken_as_resolved": "0.95 eV"}, "conduction offset": {"bar": "missed, with a mean error in a change of 0.70 eV, against a bar of 0.35 and 1.42 for predicting no change", "least_change_taken_as_resolved": "0.95 eV"}}}, "warnings": ["Nothing tests how far the two crystals would react in time, or whether this interface could be grown. Other faces, endings or oxygen contents can give very different values."], "substrate": {"formula": "LaSF", "space_group": "P4/nmm", "lattice_lengths_A": [4.039, 4.039, 6.932], "face": "(001)", "cells_in_the_ending": 1, "outer_planes_before_relaxing": "S, La at 0.8 Å, F₂ at 2.4 Å", "on_the_relaxed_bare_face": "each element's outermost atom lies at a depth of 0.0 Å for S, 0.9 Å for La and 2.5 Å for F", "hse06_gap_eV": 2.35, "r2scan_rvv10_gap_without_spin_orbit_coupling_eV": 1.82, "spin_orbit_coupling_included": true, "bare_ionisation_energy_eV": 7.01, "bare_electron_affinity_eV": 4.66}, "film": {"formula": "MoS2", "space_group": "P6_3/mmc", "lattice_lengths_A": [3.175, 3.175, 12.402], "face": "(0001)", "cells_in_the_ending": 1, "outer_planes_before_relaxing": "S, Mo at 1.6 Å", "on_the_relaxed_bare_face": "each element's outermost atom lies at a depth of 0.0 Å for S and 1.5 Å for Mo", "note": "The lattice lengths are the unstrained crystal's, and the bare levels the strained film's.", "hse06_gap_eV": 1.45, "r2scan_rvv10_gap_without_spin_orbit_coupling_eV": 1.01, "spin_orbit_coupling_included": true, "bare_ionisation_energy_eV": 5.82, "bare_electron_affinity_eV": 4.37}, "fit": "9 cells of MoS₂(0001) on 5 of LaSF(001), with [1-100] along [110], in 81.6 Å² and 198 atoms; the film is strained by +3.9% and −0.1% in the plane and −0.5% along its normal", "values": {"valence_offset_eV": 1.1, "conduction_offset_eV": 0.2, "work_of_separation_J_per_m2": 0.3, "shortest_distance_across_A": 3.45, "interface_dipole_eV": -0.09, "alignment": "staggered (type II), with the lower conduction edge in LaSF and the higher valence edge in MoS₂"}, "standard_errors": {}, "definitions": {"valence_offset_eV": "The film's valence edge less the substrate's.", "conduction_offset_eV": "The film's conduction edge less the substrate's.", "work_of_separation_J_per_m2": "The energy to part the interface into two relaxed slabs, with the film still strained.", "shortest_distance_across_A": "The shortest distance between an atom of the substrate and one of the film.", "interface_dipole_eV": "How far joining raises the film's levels against the substrate's, from where a common vacuum level puts them."}, "search": ["the learned potential PET-MAD, with D3's dispersion, relaxed 32 placings, and has a work of separation of 0.34 J/m² for this one", "LaSF ends, before relaxing and in one cell of its face, in S, La at 0.8 Å, F₂ at 2.4 Å", "MoS₂ ends, before relaxing and in one cell of its face, in S, Mo at 1.6 Å"], "other_endings": [], "bonding": "shortest distance across 3.45 Å (S–S, the film's atom first); contacts within 1.17 times their covalent radii and 0.7 Å of both atoms' shortest: none", "structure": {"cell_A": [[4.039, 4.039, 0.0], [-12.116, 8.077, 0.0], [0.0, 0.0, 57.6]], "symbols": "S La F F La S S La F F La S S La F F La S S La F F La S S La F F La S S La F F La S S La F F La S S La F F La S S La F F La S S La F F La S S La F F La S S La F F La S S La F F La S S La F F La S S La F F La S S Mo S S Mo S S Mo S S Mo S S Mo S S Mo S S Mo S S Mo S S Mo S S Mo S S Mo S S Mo S S Mo S S Mo S S Mo S S Mo S S Mo S S Mo S S Mo S S Mo S S Mo S S Mo S S Mo S S Mo S S Mo S S Mo S S Mo S S Mo S S Mo S S Mo S S Mo S S Mo S S Mo S S Mo S S Mo S S Mo S", "substrate_atoms": 90, "positions_from_the_learned_potential_A": [[-6.06, 8.08, 7.12], [-8.07, 10.09, 8.02], [-8.07, 8.07, 9.64], [-6.06, 10.09, 9.63], [-6.06, 8.08, 11.24], [-8.08, 10.1, 12.06], [-6.06, 8.08, 14.17], [-8.08, 10.1, 14.99], [-8.08, 8.08, 16.58], [-6.06, 10.1, 16.58], [-6.06, 8.08, 18.17], [-8.08, 10.1, 19.0], [-6.06, 8.08, 21.1], [-8.08, 10.09, 21.93], [-8.08, 8.07, 23.53], [-6.06, 10.09, 23.53], [-6.05, 8.07, 25.16], [-8.08, 10.09, 25.98], [-2.02, 4.04, 7.12], [-4.03, 6.05, 8.02], [-4.03, 4.03, 9.64], [-2.02, 6.05, 9.63], [-2.02, 4.04, 11.24], [-4.04, 6.06, 12.06], [-2.02, 4.04, 14.17], [-4.04, 6.06, 14.99], [-4.04, 4.04, 16.58], [-2.02, 6.06, 16.58], [-2.02, 4.04, 18.17], [-4.04, 6.06, 19.0], [-2.02, 4.04, 21.1], [-4.04, 6.06, 21.93], [-4.03, 4.04, 23.52], [-2.02, 6.05, 23.53], [-2.01, 4.04, 25.15], [-4.06, 6.04, 25.98], [-6.06, 4.04, 7.12], [-8.07, 6.05, 8.02], [-4.03, 8.07, 9.64], [-6.06, 6.05, 9.63], [-6.06, 4.04, 11.24], [-8.08, 6.06, 12.06], [-2.02, 8.08, 14.17], [-8.08, 6.06, 14.99], [-4.04, 8.08, 16.58], [-6.06, 6.06, 16.58], [-2.02, 8.08, 18.17], [-8.08, 6.06, 19.0], [-2.02, 8.08, 21.1], [-8.08, 6.06, 21.93], [-4.03, 8.07, 23.53], [-6.05, 6.06, 23.52], [-2.01, 8.07, 25.15], [-8.06, 6.06, 25.97], [-10.09, 8.08, 7.12], [0.0, 2.01, 8.02], [-8.07, 12.11, 9.64], [-10.09, 10.09, 9.63], [-10.09, 8.08, 11.24], [0.0, 2.02, 12.06], [-10.1, 8.08, 14.17], [0.0, 2.02, 14.99], [0.0, 0.0, 16.58], [2.02, 2.02, 16.58], [-10.1, 8.08, 18.17], [0.0, 2.02, 19.0], [-10.1, 8.08, 21.1], [0.0, 2.02, 21.93], [-8.07, 12.11, 23.53], [-10.09, 10.09, 23.53], [-10.09, 8.07, 25.16], [-0.0, 2.01, 25.98], [2.02, 4.04, 7.12], [0.0, 6.05, 8.02], [0.01, 4.03, 9.64], [-2.02, 2.02, 9.63], [2.02, 4.04, 11.24], [0.0, 6.06, 12.06], [2.02, 4.04, 14.17], [0.0, 6.06, 14.99], [0.0, 4.04, 16.58], [-2.02, 2.02, 16.58], [2.02, 4.04, 18.17], [0.0, 6.06, 19.0], [2.02, 4.04, 21.1], [0.0, 6.06, 21.93], [-0.0, 4.03, 23.53], [-2.01, 2.01, 23.52], [2.03, 4.03, 25.16], [0.01, 6.07, 25.97], [-10.18, 8.89, 50.48], [-8.38, 8.44, 48.94], [-10.18, 8.89, 47.4], [-8.38, 8.44, 44.35], [-10.18, 8.89, 42.81], [-8.38, 8.44, 41.27], [-10.18, 8.88, 38.17], [-8.38, 8.44, 36.63], [-10.18, 8.89, 35.09], [-8.38, 8.44, 32.06], [-10.18, 8.89, 30.52], [-8.39, 8.43, 28.98], [-0.31, 3.05, 50.48], [1.5, 2.61, 48.94], [-0.31, 3.05, 47.4], [1.49, 2.61, 44.35], [-0.31, 3.05, 42.81], [1.49, 2.61, 41.27], [-0.31, 3.05, 38.17], [1.49, 2.61, 36.63], [-0.31, 3.05, 35.09], [1.49, 2.62, 32.06], [-0.31, 3.05, 30.52], [1.51, 2.63, 28.98], [2.84, 3.95, 50.48], [-7.48, 11.59, 48.94], [2.83, 3.95, 47.4], [-7.48, 11.58, 44.35], [2.83, 3.95, 42.81], [-7.48, 11.58, 41.27], [2.83, 3.95, 38.17], [-7.48, 11.58, 36.63], [2.83, 3.95, 35.09], [-7.48, 11.59, 32.06], [2.84, 3.96, 30.52], [-7.47, 11.6, 28.98], [-2.55, 5.3, 50.48], [-0.75, 4.85, 48.94], [-2.55, 5.3, 47.4], [-0.75, 4.85, 44.35], [-2.55, 5.3, 42.81], [-0.75, 4.85, 41.27], [-2.55, 5.29, 38.17], [-0.75, 4.85, 36.63], [-2.55, 5.3, 35.09], [-0.76, 4.85, 32.06], [-2.55, 5.3, 30.52], [-0.77, 4.84, 28.98], [0.59, 6.19, 50.48], [-1.65, 1.71, 48.94], [0.59, 6.2, 47.4], [-1.65, 1.71, 44.35], [0.59, 6.19, 42.81], [-1.65, 1.71, 41.27], [0.59, 6.19, 38.17], [-1.65, 1.71, 36.63], [0.59, 6.19, 35.09], [-1.66, 1.72, 32.06], [0.58, 6.19, 30.52], [-1.66, 1.71, 28.98], [-4.79, 7.54, 50.48], [-2.99, 7.1, 48.94], [-4.79, 7.54, 47.4], [-2.99, 7.1, 44.35], [-4.8, 7.54, 42.81], [-3.0, 7.1, 41.27], [-4.8, 7.54, 38.17], [-2.99, 7.1, 36.63], [-4.8, 7.54, 35.09], [-2.99, 7.11, 32.06], [-4.8, 7.54, 30.52], [-2.97, 7.12, 28.98], [-5.69, 4.4, 50.48], [-3.89, 3.96, 48.94], [-5.69, 4.4, 47.4], [-3.89, 3.96, 44.35], [-5.69, 4.4, 42.81], [-3.89, 3.96, 41.27], [-5.69, 4.4, 38.17], [-3.89, 3.96, 36.63], [-5.69, 4.4, 35.09], [-3.89, 3.96, 32.06], [-5.68, 4.41, 30.52], [-3.88, 3.96, 28.98], [-7.04, 9.78, 50.48], [-5.24, 9.34, 48.94], [-7.04, 9.79, 47.4], [-5.24, 9.34, 44.35], [-7.04, 9.78, 42.81], [-5.24, 9.34, 41.27], [-7.04, 9.78, 38.17], [-5.24, 9.34, 36.63], [-7.04, 9.78, 35.09], [-5.25, 9.34, 32.06], [-7.05, 9.78, 30.52], [-5.26, 9.33, 28.98], [-7.93, 6.64, 50.48], [-6.13, 6.2, 48.94], [-7.94, 6.64, 47.4], [-6.14, 6.2, 44.35], [-7.94, 6.64, 42.81], [-6.14, 6.2, 41.27], [-7.94, 6.64, 38.17], [-6.14, 6.2, 36.63], [-7.94, 6.64, 35.09], [-6.14, 6.21, 32.06], [-7.94, 6.64, 30.52], [-6.13, 6.21, 28.98]], "relaxed_positions_A": [[-6.06, 8.08, 7.12], [-8.07, 10.09, 8.02], [-8.07, 8.07, 9.64], [-6.06, 10.09, 9.63], [-6.06, 8.08, 11.24], [-8.08, 10.1, 12.06], [-6.06, 8.08, 14.17], [-8.08, 10.1, 14.99], [-8.08, 8.08, 16.58], [-6.06, 10.1, 16.58], [-6.06, 8.08, 18.17], [-8.08, 10.1, 19.0], [-6.06, 8.08, 21.1], [-8.08, 10.1, 21.92], [-8.08, 8.08, 23.5], [-6.06, 10.1, 23.5], [-6.06, 8.08, 25.1], [-8.08, 10.1, 25.96], [-2.02, 4.04, 7.12], [-4.03, 6.05, 8.02], [-4.03, 4.03, 9.64], [-2.02, 6.05, 9.63], [-2.02, 4.04, 11.24], [-4.04, 6.06, 12.06], [-2.02, 4.04, 14.17], [-4.04, 6.06, 14.99], [-4.04, 4.04, 16.58], [-2.02, 6.06, 16.58], [-2.02, 4.04, 18.17], [-4.04, 6.06, 19.0], [-2.02, 4.04, 21.1], [-4.04, 6.06, 21.92], [-4.04, 4.04, 23.5], [-2.02, 6.06, 23.51], [-2.02, 4.04, 25.1], [-4.05, 6.05, 25.96], [-6.06, 4.04, 7.12], [-8.07, 6.05, 8.02], [-4.03, 8.07, 9.64], [-6.06, 6.05, 9.63], [-6.06, 4.04, 11.24], [-8.08, 6.06, 12.06], [-2.02, 8.08, 14.17], [-8.08, 6.06, 14.99], [-4.04, 8.08, 16.58], [-6.06, 6.06, 16.58], [-2.02, 8.08, 18.17], [-8.08, 6.06, 19.0], [-2.02, 8.08, 21.1], [-8.08, 6.06, 21.93], [-4.04, 8.08, 23.51], [-6.05, 6.06, 23.5], [-2.02, 8.08, 25.1], [-8.06, 6.07, 25.95], [-10.09, 8.08, 7.12], [0.0, 2.01, 8.02], [-8.07, 12.11, 9.64], [-10.09, 10.09, 9.63], [-10.09, 8.08, 11.24], [0.0, 2.02, 12.06], [-10.1, 8.08, 14.17], [0.0, 2.02, 14.99], [0.0, 0.0, 16.58], [2.02, 2.02, 16.58], [-10.1, 8.08, 18.17], [0.0, 2.02, 19.0], [-10.1, 8.08, 21.1], [0.0, 2.02, 21.92], [-8.08, 12.12, 23.5], [-10.1, 10.1, 23.5], [-10.09, 8.08, 25.1], [0.0, 2.02, 25.96], [2.02, 4.04, 7.12], [0.0, 6.05, 8.02], [0.01, 4.03, 9.64], [-2.02, 2.02, 9.63], [2.02, 4.04, 11.24], [0.0, 6.06, 12.06], [2.02, 4.04, 14.17], [0.0, 6.06, 14.99], [0.0, 4.04, 16.58], [-2.02, 2.02, 16.58], [2.02, 4.04, 18.17], [0.0, 6.06, 19.0], [2.02, 4.04, 21.1], [0.0, 6.06, 21.93], [0.0, 4.04, 23.5], [-2.02, 2.02, 23.5], [2.02, 4.04, 25.1], [0.01, 6.07, 25.95], [-10.2, 8.86, 50.62], [-8.4, 8.42, 49.08], [-10.2, 8.86, 47.54], [-8.4, 8.42, 44.49], [-10.21, 8.86, 42.95], [-8.41, 8.42, 41.41], [-10.21, 8.86, 38.32], [-8.41, 8.42, 36.78], [-10.21, 8.86, 35.24], [-8.39, 8.44, 32.15], [-10.18, 8.88, 30.61], [-8.39, 8.43, 29.07], [-0.33, 3.03, 50.62], [1.47, 2.59, 49.08], [-0.33, 3.03, 47.54], [1.47, 2.59, 44.49], [-0.33, 3.03, 42.95], [1.47, 2.59, 41.41], [-0.34, 3.03, 38.32], [1.47, 2.59, 36.78], [-0.33, 3.03, 35.24], [1.49, 2.61, 32.15], [-0.32, 3.04, 30.61], [1.5, 2.62, 29.08], [2.81, 3.93, 50.62], [-7.5, 11.56, 49.08], [2.81, 3.93, 47.54], [-7.51, 11.56, 44.49], [2.81, 3.93, 42.95], [-7.51, 11.56, 41.41], [2.81, 3.92, 38.32], [-7.51, 11.56, 36.78], [2.81, 3.93, 35.24], [-7.49, 11.58, 32.15], [2.83, 3.95, 30.61], [-7.48, 11.59, 29.08], [-2.57, 5.27, 50.62], [-0.77, 4.83, 49.08], [-2.58, 5.27, 47.54], [-0.78, 4.83, 44.49], [-2.58, 5.27, 42.95], [-0.78, 4.83, 41.41], [-2.58, 5.27, 38.32], [-0.78, 4.83, 36.78], [-2.58, 5.27, 35.24], [-0.76, 4.84, 32.15], [-2.56, 5.29, 30.61], [-0.77, 4.83, 29.07], [0.57, 6.17, 50.62], [-1.67, 1.69, 49.08], [0.57, 6.17, 47.54], [-1.67, 1.69, 44.49], [0.56, 6.17, 42.95], [-1.67, 1.69, 41.41], [0.56, 6.17, 38.32], [-1.67, 1.69, 36.78], [0.56, 6.17, 35.24], [-1.66, 1.71, 32.15], [0.58, 6.18, 30.61], [-1.67, 1.7, 29.07], [-4.82, 7.52, 50.62], [-3.02, 7.07, 49.08], [-4.82, 7.52, 47.54], [-3.02, 7.07, 44.49], [-4.82, 7.52, 42.95], [-3.02, 7.07, 41.41], [-4.82, 7.51, 38.32], [-3.02, 7.07, 36.78], [-4.82, 7.52, 35.24], [-3.0, 7.1, 32.15], [-4.8, 7.54, 30.61], [-2.99, 7.11, 29.08], [-5.72, 4.38, 50.62], [-3.92, 3.93, 49.08], [-5.72, 4.38, 47.54], [-3.92, 3.93, 44.49], [-5.72, 4.37, 42.95], [-3.92, 3.93, 41.41], [-5.72, 4.37, 38.32], [-3.92, 3.93, 36.78], [-5.72, 4.37, 35.24], [-3.9, 3.95, 32.15], [-5.69, 4.4, 30.62], [-3.89, 3.95, 29.08], [-7.06, 9.76, 50.62], [-5.26, 9.32, 49.08], [-7.06, 9.76, 47.54], [-5.26, 9.32, 44.49], [-7.07, 9.76, 42.95], [-5.26, 9.32, 41.41], [-7.07, 9.76, 38.32], [-5.26, 9.32, 36.78], [-7.07, 9.76, 35.24], [-5.25, 9.33, 32.15], [-7.05, 9.78, 30.61], [-5.26, 9.33, 29.07], [-7.96, 6.62, 50.62], [-6.16, 6.18, 49.08], [-7.96, 6.62, 47.54], [-6.16, 6.18, 44.49], [-7.96, 6.62, 42.95], [-6.16, 6.18, 41.41], [-7.96, 6.62, 38.32], [-6.16, 6.18, 36.78], [-7.96, 6.62, 35.24], [-6.14, 6.2, 32.15], [-7.95, 6.63, 30.61], [-6.14, 6.2, 29.08]], "largest_force_eV_per_A": 0.062}, "run_times": ["structure search with the learned potential PET-MAD and D3 (198 atoms): 310 s on 16 vCPUs (AMD EPYC).", "r²SCAN+rVV10 potentials and edges of a bulk crystal in our DFT code, 2 runs (6 atoms): 5 to 9 s each on 16 vCPUs (Intel Xeon).", "HSE06 band edges of a bulk crystal in our DFT code, 2 runs (6 atoms): 6 to 19 s each on 16 vCPUs (AMD EPYC, Intel Xeon).", "r²SCAN+rVV10 relaxation of a slab in our DFT code, 3 runs (90 to 198 atoms): 183 to 1,130 s each on 16 vCPUs (AMD EPYC, Intel Xeon).", "r²SCAN+rVV10 single point of a slab in our DFT code, 3 runs (90 to 198 atoms): 45 to 298 s each on 16 vCPUs (AMD EPYC)."]}